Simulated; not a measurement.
{"formula": "La3Ni2Ge3", "space_group": "Cmcm", "property": "plasma frequency and Fermi velocity", "method": {"name": "r²SCAN", "program": "The DFT code and BoltzTraP2 26.3.1", "known_error": "In our tests on 28 metals, its plasma frequencies missed the measured ones by 13% in the median and were mostly too high, most of all in the magnets Fe and FeSn, at 1.7 and 2.6 times the measured."}, "notes": ["BoltzTraP2 interpolated the bands from 740 irreducible k-points. The sums over the Fermi surface are at 300 K, without spin–orbit coupling. The plasma frequency is Drude's, unscreened. All electrons are taken to have one mean free path λ, which isn't calculated. Correlations that make electrons heavier are left out."], "values": {"plasma_frequency_eV": 1.89, "rms_fermi_velocity_1e5_m_per_s": 2.58, "resistivity_times_mean_free_path_1e-16_ohm_m2": 38.6, "lowest_plasma_frequency_eV": 1.18, "highest_plasma_frequency_eV": 2.57, "resistivity_times_mean_free_path_along_best_axis_1e-16_ohm_m2": 22.9, "resistivity_times_mean_free_path_along_worst_axis_1e-16_ohm_m2": 78.2}, "structure": {"cell": {"a": 4.205, "b": 11.079, "c": 15.562}, "sites": [["La", "4c", 0, 0.0752, 0.25], ["La", "8f", 0, 0.358, 0.0936], ["Ni", "8f", 0, 0.3556, 0.6219], ["Ge", "4c", 0, 0.7816, 0.25], ["Ge", "8f", 0, 0.085, 0.054]], "relaxed_in": "r²SCAN", "starting_structure": "a guess, made by putting other elements into another crystal's structure, and relaxing or resizing it with learned potentials"}, "ground_state": {"method": "r²SCAN", "program": "dft", "energy_above_hull_meV_per_atom": 16, "magnetic_order": "none"}, "notes_on_the_results": {"notes": ["The plasma frequency is 2.57 eV along a, 1.65 along b and 1.18 along c, with a root mean square of 1.89. On their own k-mesh, these sums have 0.47 states per eV and atom at the Fermi level.", "The resistivity times λ is 22.9 × 10⁻¹⁶ Ω m² along a, 47.0 along b and 78.2 along c, with a harmonic mean of 38.6."]}, "run_times": {"this_property": ["r²SCAN single point with band energies, 7 runs (16 atoms, 180 k-points): from 14 s (bands at 54 k-points) to 1.9 min (bands at 740 k-points) on 16 vCPUs, summing to 6.4 min.", "BoltzTraP2, band interpolation and Boltzmann transport, 4 runs (16 atoms, 12 bands): from 4 s (54 irreducible k-points) to 8 s (740 irreducible k-points) on 4 vCPUs (AMD EPYC), summing to 21 s.", "Together these used 1.7 vCPU-hours."]}}